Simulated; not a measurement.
{"material": "P4₂/nmc HgI₂(001) on P-4m2 InGaSb₂(001) [zincblende (100)]", "family": "junctions of semiconductors and insulators", "design": {"substrate": "InGaSb2", "film": "HgI2", "fit": 1}, "method": "One abrupt interface between two stoichiometric slabs in vacuum, at 0 K, with the film strained to the substrate. Indices are on the axes of each space group's standard setting. Each crystal was relaxed beforehand in r²SCAN+rVV10 in VASP. The learned potential PET-MAD ranked its faces and endings, and with D3 chose the arrangement, and but for magnetic metals and some other magnets set the film's thinning and inner displacements and each slab's far face, which DFT holds as they are. r²SCAN+rVV10 in our DFT code (PAW, 480 eV, dipole correction) relaxed up to 6 Å on each side of the interface, and the same atoms of each slab alone, for up to three pairs of endings. The values are those of the pair with the highest work of separation less the cost of its two cuts, which is the potential's less what the bare slabs gain in DFT. Band edges are those of the unstrained bulk crystals in HSE06, plus any spin–orbit shift from r²SCAN in VASP, lined up by the atoms' potentials in each slab's middle, and followed to the interface along any field there.", "check_against_measurements": {"summary": "The valence offsets were compared with published measurements on 103 pairs, whatever face was measured, and the conduction offsets on 40, many of them derived from measured gaps. They were 0.91 and 0.93 eV off (root mean square). Half of the valence offsets were within 0.38 eV, but 19 missed by over 1 eV, and the worst by 3.9 eV. Sorted afterwards, those with a face that is said to be made neutral by a partly filled plane, or with a warning of a field, did no better than predicting no change, and those with a gap of over 6 eV were about 1.2 eV off. The work and the dipole are unchecked. About a fifth of the library was added after this comparison: most of its magnets, ordered alloys and semimetals, every crystal of over 24 atoms, and those with Pr, Nd or a noble gas.", "properties": {"valence offset": {"bar": "missed, with a mean error in a change of 0.92 eV, against a bar of 0.35 and 1.76 for predicting no change", "least_change_taken_as_resolved": "0.95 eV"}, "conduction offset": {"bar": "missed, with a mean error in a change of 0.70 eV, against a bar of 0.35 and 1.42 for predicting no change", "least_change_taken_as_resolved": "0.95 eV"}}}, "warnings": ["Under this face, InGaSb₂'s ordered cell has planes with unlike shares of In and Ga, where a random alloy's are alike. So its bare levels and the values belong to this ordering and ending, and needn't be the alloy's.", "InGaSb₂ is a small ordered cell, which stands for a crystal whose mixed atoms are usually disordered. Its gap and band edges may differ from a random one's by a few tenths of an eV.", "Nothing tests how far the two crystals would react in time, or whether this interface could be grown. Other faces, endings or oxygen contents can give very different values."], "caution": "Some of these results are doubtful; see the notes after them.", "substrate": {"formula": "InGaSb2", "space_group": "P-4m2", "lattice_lengths_A": [4.445, 4.445, 6.388], "face": "(001)", "cells_in_the_ending": 2, "outer_planes_before_relaxing": "In, Sb₂ at 1.7 Å", "on_the_relaxed_bare_face": "each element's outermost atom lies at a depth of 0.0 Å for In, 0.3 Å for Sb and 1.9 Å for Ga", "hse06_gap_eV": 0.11, "r2scan_rvv10_gap_without_spin_orbit_coupling_eV": 0.06, "spin_orbit_coupling_included": true, "bare_ionisation_energy_eV": 4.11, "bare_electron_affinity_eV": 3.99}, "film": {"formula": "HgI2", "space_group": "P4_2/nmc", "lattice_lengths_A": [4.403, 4.403, 12.571], "face": "(001)", "cells_in_the_ending": 1, "outer_planes_before_relaxing": "I, Hg at 1.8 Å", "on_the_relaxed_bare_face": "each element's outermost atom lies at a depth of 0.0 Å for I and 1.7 Å for Hg", "note": "The lattice lengths are the unstrained crystal's, and the bare levels the strained film's.", "hse06_gap_eV": 1.77, "r2scan_rvv10_gap_without_spin_orbit_coupling_eV": 1.47, "spin_orbit_coupling_included": true, "bare_ionisation_energy_eV": 6.24, "bare_electron_affinity_eV": 4.47}, "fit": "2 cells of HgI₂(001) on 2 of InGaSb₂(001), with [1-10] along [110], in 39.5 Å² and 56 atoms; the film is strained by +1.0% and +1.0% in the plane and −1.2% along its normal", "values": {"valence_offset_eV": -1.92, "conduction_offset_eV": -0.26, "work_of_separation_J_per_m2": 0.35, "shortest_distance_across_A": 3.26, "interface_dipole_eV": 0.22, "alignment": "a broken gap (type III), with the lower conduction edge in HgI₂ and the higher valence edge in InGaSb₂"}, "standard_errors": {"work_of_separation_J_per_m2": 0.03, "valence_offset_eV": 0.2, "conduction_offset_eV": 0.2, "interface_dipole_eV": 0.25, "shortest_distance_across_A": 0.04}, "definitions": {"valence_offset_eV": "The film's valence edge less the substrate's.", "conduction_offset_eV": "The film's conduction edge less the substrate's.", "work_of_separation_J_per_m2": "The energy to part the interface into two relaxed slabs, with the film still strained.", "shortest_distance_across_A": "The shortest distance between an atom of the substrate and one of the film.", "interface_dipole_eV": "How far joining raises the film's levels against the substrate's, from where a common vacuum level puts them.", "standard_errors": "Rough allowances for tied endings, a field in a slab, charge in r²SCAN's bands or a semimetal's gap on the k-mesh. They aren't statistical, and leave out the method's own error."}, "search": ["the learned potential PET-MAD, with D3's dispersion, relaxed 32 placings of 2 pairs of endings, and has a work of separation of 0.41 J/m² for this one", "InGaSb₂(001) is made neutral by a partly filled outer plane, and ends, before relaxing and in 2 cells of its face, in In, Sb₂ at 1.7 Å", "HgI₂ ends, before relaxing and in one cell of its face, in I, Hg at 1.8 Å", "InGaSb₂'s indices are on its ordered cell's axes, and its (001) is the (100) face of its parent zincblende"], "other_endings": ["in the same DFT with InGaSb₂ ending in Ga, Sb₂ at 1.5 Å, which ranks 0.01 J/m² behind: valence offset −1.95 eV, conduction offset −0.29 eV, dipole −0.07 eV and work of separation 0.30 J/m², with a bare ionisation energy of 4.36 eV for InGaSb₂ and I–Ga nearest across (its joined cell's furthest atom, of Ga, moved 1.18 Å; less sure, for charge in r²SCAN's own bands and a rearranged bare slab)", "another pair of endings ties with the first, in this ranking or in the potential's alone, so its values could have come first"], "bonding": "shortest distance across 3.26 Å (I–In, the film's atom first); contacts within 1.17 times their covalent radii and 0.7 Å of both atoms' shortest: I–In 5.1 per nm² at 3.26–3.27 Å", "structure": {"cell_A": [[4.445, 4.445, 0.0], [-4.445, 4.445, 0.0], [0.0, 0.0, 60.48]], "symbols": "In Sb Sb Ga Ga Sb Sb In In Sb Sb Ga Ga Sb Sb In In Sb Sb Ga Ga Sb Sb In In Sb Sb Ga Ga Sb Sb In I Hg I I Hg I I Hg I I Hg I I Hg I I Hg I I Hg I I Hg I", "substrate_atoms": 32, "positions_from_the_learned_potential_A": [[-0.0, 0.01, 6.6], [-0.0, 6.23, 6.75], [-0.0, 2.68, 6.75], [2.22, 2.23, 8.29], [-2.23, 2.23, 8.3], [2.25, 4.45, 9.82], [-2.24, 4.45, 9.82], [0.0, 0.0, 11.52], [0.0, 4.44, 11.52], [0.0, 6.67, 13.23], [0.0, 2.22, 13.23], [2.22, 2.22, 14.71], [-2.22, 2.22, 14.71], [2.22, 4.44, 16.2], [-2.22, 4.44, 16.2], [0.0, 0.0, 17.91], [0.0, 4.44, 17.91], [0.0, 6.67, 19.62], [0.0, 2.22, 19.62], [2.22, 2.22, 21.1], [-2.22, 2.22, 21.1], [2.22, 4.44, 22.59], [-2.22, 4.44, 22.59], [0.0, 0.0, 24.3], [0.0, 4.44, 24.3], [0.0, 6.65, 25.98], [0.0, 2.24, 25.99], [-2.22, 6.67, 27.5], [2.22, 6.67, 27.5], [2.66, 4.44, 29.0], [-2.64, 4.44, 29.0], [0.01, 4.43, 29.68], [2.2, 4.44, 53.88], [4.41, 4.47, 52.13], [-0.01, 2.25, 50.39], [2.2, 4.46, 47.78], [2.21, 6.67, 46.03], [-0.01, 2.24, 44.28], [2.2, 4.44, 41.57], [-0.02, 0.02, 39.82], [-0.02, 2.24, 38.07], [2.19, 4.46, 35.48], [-2.2, 2.23, 33.78], [0.01, 2.15, 31.97], [-2.25, 4.44, 53.88], [-0.03, 4.47, 52.13], [-0.01, 6.69, 50.39], [-2.24, 4.46, 47.78], [2.21, 2.23, 46.03], [-0.01, 6.68, 44.28], [-2.24, 4.44, 41.57], [-0.02, 4.47, 39.82], [-0.02, 6.68, 38.07], [-2.26, 4.46, 35.49], [-2.18, 6.68, 33.78], [0.01, 6.76, 31.96]], "relaxed_positions_A": [[-0.0, 0.01, 6.6], [-0.0, 6.23, 6.75], [-0.0, 2.68, 6.75], [2.22, 2.23, 8.29], [-2.23, 2.23, 8.3], [2.25, 4.45, 9.82], [-2.24, 4.45, 9.82], [0.0, 0.0, 11.52], [0.0, 4.44, 11.52], [0.0, 6.67, 13.23], [0.0, 2.22, 13.23], [2.22, 2.22, 14.71], [-2.22, 2.22, 14.71], [2.22, 4.44, 16.2], [-2.22, 4.44, 16.2], [0.0, 0.0, 17.91], [0.0, 4.44, 17.91], [0.0, 6.67, 19.62], [0.0, 2.22, 19.62], [2.22, 2.22, 21.1], [-2.22, 2.22, 21.1], [2.22, 4.44, 22.59], [-2.22, 4.44, 22.59], [0.0, 0.0, 24.3], [0.0, 4.44, 24.3], [-0.0, 6.65, 25.99], [-0.0, 2.24, 25.99], [-2.22, 6.66, 27.5], [2.22, 6.67, 27.5], [2.65, 4.44, 29.02], [-2.64, 4.44, 29.03], [0.0, 4.44, 29.66], [2.19, 4.44, 53.92], [4.41, 4.47, 52.17], [-0.02, 2.25, 50.43], [2.2, 4.46, 47.82], [2.2, 6.67, 46.07], [-0.02, 2.24, 44.32], [2.2, 4.44, 41.61], [-0.03, 0.02, 39.86], [-0.02, 2.24, 38.11], [2.19, 4.46, 35.48], [-2.19, 2.23, 33.76], [0.02, 2.12, 31.95], [-2.26, 4.44, 53.92], [-0.04, 4.47, 52.17], [-0.02, 6.69, 50.43], [-2.25, 4.46, 47.82], [2.2, 2.23, 46.07], [-0.02, 6.68, 44.32], [-2.25, 4.44, 41.61], [-0.03, 4.46, 39.86], [-0.02, 6.68, 38.11], [-2.26, 4.46, 35.49], [-2.18, 6.68, 33.76], [0.02, 6.78, 31.94]], "largest_force_eV_per_A": 0.038}, "notes_on_the_results": {"warnings": ["InGaSb₂'s bare levels, and so the dipole, are those of its partly filled plane, and may be far from a real surface's. So may the line-up, where the crystals hardly bond.", "r²SCAN inverts InGaSb₂'s bands, at least with spin–orbit coupling, so its shifts are those of its p and s levels at Γ, which were told apart once beforehand. Its edges are less sure for that.", "In r²SCAN's narrower gaps the two crystals' bands overlap, so charge that passes between them may make the offsets too small.", "Alone, the slab of InGaSb₂ has rearranged, moving an atom of In by 1.3 Å, much as in the joined cell. Its bare levels are that slab's, and the work is measured against it."]}, "run_times": ["structure search with the learned potential PET-MAD and D3 (56 atoms): 160 s on 16 vCPUs (AMD EPYC).", "r²SCAN+rVV10 potentials and edges of a bulk crystal in our DFT code, 2 runs (4 to 6 atoms): 4 to 5 s each on 16 vCPUs (AMD EPYC).", "HSE06 band edges of a bulk crystal in our DFT code, 2 runs (4 to 6 atoms): 6 to 13 s each on 16 vCPUs (AMD EPYC).", "r²SCAN+rVV10 relaxation of a slab in our DFT code, 5 runs (24 to 56 atoms): 42 to 241 s each on 16 vCPUs (AMD EPYC, Intel Xeon).", "r²SCAN+rVV10 single point of a slab in our DFT code, 5 runs (24 to 56 atoms): 20 to 214 s each on 16 vCPUs (AMD EPYC, Intel Xeon)."]}